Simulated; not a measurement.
{"material": "P6/mmm YSi₂(10-11) on P6₃mc ZnO(11-20)", "family": "metals on semiconductors and insulators", "design": {"substrate": "ZnO", "film": "YSi2 P6/mmm", "fit": 1}, "method": "One abrupt interface between two stoichiometric slabs in vacuum, at 0 K, with the film strained to the substrate. Indices are on the axes of each space group's standard setting. Each crystal was relaxed beforehand in r²SCAN+rVV10 in VASP. The learned potential PET-MAD ranked its faces and endings, and with D3 chose the arrangement, and but for magnetic metals and some other magnets set the film's thinning and inner displacements and each slab's far face, which DFT holds as they are. r²SCAN+rVV10 in our DFT code (PAW, 480 eV, dipole correction) relaxed up to 6 Å on each side of the interface, and the same atoms of each slab alone, for up to three pairs of endings. The values are those of the pair with the highest work of separation less the cost of its two cuts, which is the potential's less what the bare slabs gain in DFT. Band edges are those of the unstrained bulk crystals in HSE06, plus any spin–orbit shift from r²SCAN in VASP, lined up by the atoms' potentials in each slab's middle, and followed to the interface along any field there.", "check_against_measurements": {"summary": "The barriers were compared with published measurements on 249 pairs, whatever face was measured and with a pair's two barriers related by its measured gap, and were 0.45 eV off for electrons and 0.53 for holes (root mean square), with the largest misses on wide gaps. Their differences between two substrates under one metal beat predicting none, though for electrons only narrowly without the gaps of over 5 eV, but those between two metals on one substrate didn't: they were 0.44 eV off against 0.38, though 70% of those measured at 0.2 eV or more had the right sign. The works were compared with those of 62 pairs, mostly from liquid drops on ceramics or glass and then raised by 28% (the median by which the solid metals' calculated surface energies exceed their liquids' measured surface tensions), and were 0.76 J/m² too high on average, most of all on nitrides, SiC and diamond, and their differences were worse than predicting none (1.04 against 0.54 J/m²). The dipole is unchecked. Where two metals' barriers were calculated to differ by 0.65 eV or more, the measured difference was typically a third of that, so a ranking of metals is the calculation's, and may not hold in real contacts. The 25 electron barriers that were calculated at 0.6 eV or less, with 1.5 eV or more for holes, were 0.5 eV too low on average. About a fifth of the library was added after this comparison: most of its magnets, ordered alloys and semimetals, every crystal of over 24 atoms, and those with Pr, Nd or a noble gas. Eleven electron barriers with those metals, seven of them Cr's, were then 0.77 eV off, or 0.43 without Cr on BN, which was 2.2 eV too low. Three more were stopped unfinished.", "properties": {"electron barrier": {"bar": "missed, with an error in a change of substrate of 0.63 eV, against a bar of 0.40 and 1.31 for predicting no change", "least_change_taken_as_resolved": "0.65 eV"}, "hole barrier": {"bar": "missed, with an error in a change of substrate of 0.80 eV, against a bar of 0.40 and 1.71 for predicting no change", "least_change_taken_as_resolved": "0.8 eV"}}, "failed": {"a barrier's change between two metals on one substrate": "an error of 0.44 eV, against a bar of 0.40 and 0.38 for predicting no change", "work of separation": "an error in a change of 1.04 J/m², against a bar of 0.45 and 0.54 for predicting no change"}}, "known_limit": "Against measurements of liquid metals on crystals with a gap, this method's works of separation did worse than predicting no change. They are those of ideal, clean faces, and can be many times the measured ones, above all on diamond, SiC and nitrides.", "warnings": ["Nothing tests how far the two crystals would react in time, or whether this interface could be grown. Other faces, endings or oxygen contents can give very different values."], "caution": "Some of these results are doubtful; see the notes after them.", "substrate": {"formula": "ZnO", "space_group": "P6_3mc", "lattice_lengths_A": [3.232, 3.232, 5.202], "face": "(11-20)", "cells_in_the_ending": 1, "outer_planes_before_relaxing": "Zn₂O₂, Zn₂O₂ at 1.6 Å", "on_the_relaxed_bare_face": "each element's outermost atom lies at a depth of 0.0 Å for O and 0.2 Å for Zn", "hse06_gap_eV": 2.52, "r2scan_rvv10_gap_without_spin_orbit_coupling_eV": 1.19, "spin_orbit_coupling_included": true, "bare_ionisation_energy_eV": 7.19, "bare_electron_affinity_eV": 4.67}, "film": {"formula": "YSi2", "space_group": "P6/mmm", "lattice_lengths_A": [4.067, 4.067, 3.975], "face": "(10-11)", "cells_in_the_ending": 1, "outer_planes_before_relaxing": "Si, Y at 0.4 Å, Si at 0.9 Å, Si at 2.6 Å", "on_the_relaxed_bare_face": "each element's outermost atom lies at a depth of 0.0 Å for Si and 0.7 Å for Y", "note": "The lattice lengths are the unstrained crystal's, and the bare levels the strained film's.", "bare_work_function_eV": 4.14}, "fit": "4 cells of YSi₂(10-11) on 3 of ZnO(11-20), with [11-2-3] along [1-100], in 87.4 Å² and 228 atoms; the film is strained by +2.8% and −1.6% in the plane and −0.4% along its normal", "values": {"electron_barrier_eV": -0.09, "hole_barrier_eV": 2.61, "work_of_separation_J_per_m2": 1.58, "shortest_distance_across_A": 1.73, "interface_dipole_eV": -0.44}, "standard_errors": {"electron_barrier_eV": 0.2, "hole_barrier_eV": 0.2, "interface_dipole_eV": 0.2}, "definitions": {"electron_barrier_eV": "The substrate's conduction edge less the Fermi level.", "hole_barrier_eV": "The Fermi level less the substrate's valence edge.", "work_of_separation_J_per_m2": "The energy to part the interface into two relaxed slabs, with the film still strained.", "shortest_distance_across_A": "The shortest distance between an atom of the substrate and one of the film.", "interface_dipole_eV": "How far joining raises the film's levels against the substrate's, from where a common vacuum level puts them.", "standard_errors": "Rough allowances for tied endings, a field in a slab, charge in r²SCAN's bands or a semimetal's gap on the k-mesh. They aren't statistical, and leave out the method's own error."}, "search": ["the learned potential PET-MAD, with D3's dispersion, relaxed 32 placings, and has a work of separation of 1.67 J/m² for this one", "ZnO ends, before relaxing and in one cell of its face, in Zn₂O₂, Zn₂O₂ at 1.6 Å", "YSi₂ ends, before relaxing and in one cell of its face, in Si, Y at 0.4 Å, Si at 0.9 Å, Si at 2.6 Å"], "other_endings": [], "bonding": "shortest distance across 1.73 Å (Si–O, the film's atom first); contacts within 1.17 times their covalent radii and 0.7 Å of both atoms' shortest: Si–O 2.3 per nm² at 1.73–1.74 Å, Y–O 4.6 per nm² at 2.26–2.41 Å, Si–Zn 4.6 per nm² at 2.40–2.59 Å, Y–Zn 2.3 per nm² at 2.92–2.94 Å", "structure": {"cell_A": [[0.0, 5.598, 0.0], [-15.606, 0.0, 0.0], [0.0, 0.0, 48.0]], "symbols": "Zn Zn O O Zn Zn O O Zn Zn O O Zn Zn O O Zn Zn O O Zn Zn O O Zn Zn O O Zn Zn O O Zn Zn O O Zn Zn O O Zn Zn O O Zn Zn O O Zn Zn O O Zn Zn O O Zn Zn O O Zn Zn O O Zn Zn O O Zn Zn O O Zn Zn O O Zn Zn O O Zn Zn O O Zn Zn O O Zn Zn O O Zn Zn O O Zn Zn O O Zn Zn O O Zn Zn O O Zn Zn O O Zn Zn O O Zn Zn O O Zn Zn O O Zn Zn O O Zn Zn O O Zn Zn O O Zn Zn O O Zn Zn O O Zn Zn O O Zn Zn O O Zn Zn O O Zn Zn O O Zn Zn O O Zn Zn O O Si Y Si Si Y Si Si Y Si Si Y Si Si Y Si Si Y Si Si Y Si Si Y Si Si Y Si Si Y Si Si Y Si Si Y Si Si Y Si Si Y Si Si Y Si Si Y Si Si Y Si Si Y Si Si Y Si Si Y Si", "substrate_atoms": 168, "positions_from_the_learned_potential_A": [[-10.54, 0.71, 7.1], [-7.94, 4.9, 7.1], [-7.16, 0.98, 6.85], [-9.76, 4.63, 6.86], [-10.4, 3.69, 8.42], [-7.8, 1.91, 8.43], [-7.17, 3.76, 8.48], [-9.77, 1.84, 8.48], [-10.41, 0.92, 10.11], [-7.81, 4.68, 10.11], [-7.19, 0.95, 10.07], [-9.79, 4.65, 10.07], [-10.4, 3.73, 11.7], [-7.8, 1.87, 11.7], [-7.18, 3.73, 11.7], [-9.78, 1.87, 11.7], [-10.4, 0.93, 13.31], [-7.8, 4.66, 13.31], [-7.18, 0.93, 13.31], [-9.78, 4.66, 13.31], [-10.4, 3.73, 14.93], [-7.8, 1.87, 14.93], [-7.18, 3.73, 14.93], [-9.78, 1.87, 14.93], [-10.4, 0.93, 16.54], [-7.8, 4.66, 16.54], [-7.18, 0.93, 16.54], [-9.78, 4.66, 16.54], [-10.4, 3.73, 18.16], [-7.8, 1.87, 18.16], [-7.18, 3.73, 18.16], [-9.78, 1.87, 18.16], [-10.4, 0.93, 19.78], [-7.8, 4.66, 19.78], [-7.18, 0.93, 19.78], [-9.78, 4.66, 19.78], [-10.4, 3.73, 21.39], [-7.8, 1.87, 21.39], [-7.18, 3.73, 21.39], [-9.78, 1.87, 21.39], [-10.41, 0.95, 23.0], [-7.83, 4.68, 22.95], [-7.17, 0.92, 22.99], [-9.8, 4.67, 23.03], [-10.45, 3.74, 24.62], [-7.83, 1.88, 24.54], [-7.18, 3.72, 24.56], [-9.8, 1.88, 24.65], [-10.37, 1.0, 26.31], [-7.89, 4.68, 26.06], [-7.18, 0.92, 26.14], [-9.85, 4.69, 26.28], [-10.5, 3.83, 27.9], [-7.71, 1.66, 27.83], [-7.22, 3.79, 27.73], [-9.67, 2.0, 27.92], [-5.34, 0.71, 7.1], [-2.74, 4.9, 7.1], [-1.96, 0.98, 6.85], [-4.56, 4.63, 6.86], [-5.2, 3.69, 8.42], [-2.6, 1.91, 8.43], [-1.97, 3.76, 8.48], [-4.57, 1.84, 8.48], [-5.21, 0.92, 10.11], [-2.61, 4.68, 10.11], [-1.98, 0.95, 10.07], [-4.58, 4.65, 10.07], [-5.2, 3.73, 11.7], [-2.6, 1.87, 11.7], [-1.97, 3.73, 11.7], [-4.57, 1.87, 11.7], [-5.2, 0.93, 13.31], [-2.6, 4.66, 13.31], [-1.97, 0.93, 13.31], [-4.57, 4.66, 13.31], [-5.2, 3.73, 14.93], [-2.6, 1.87, 14.93], [-1.97, 3.73, 14.93], [-4.57, 1.87, 14.93], [-5.2, 0.93, 16.54], [-2.6, 4.66, 16.54], [-1.97, 0.93, 16.54], [-4.57, 4.66, 16.54], [-5.2, 3.73, 18.16], [-2.6, 1.87, 18.16], [-1.97, 3.73, 18.16], [-4.57, 1.87, 18.16], [-5.2, 0.93, 19.78], [-2.6, 4.66, 19.78], [-1.97, 0.93, 19.78], [-4.57, 4.66, 19.78], [-5.2, 3.73, 21.39], [-2.6, 1.87, 21.39], [-1.97, 3.73, 21.39], [-4.57, 1.87, 21.39], [-5.2, 0.91, 22.98], [-2.59, 4.67, 23.0], [-1.99, 0.95, 23.04], [-4.57, 4.65, 23.01], [-5.21, 3.68, 24.57], [-2.62, 1.91, 24.62], [-1.99, 3.78, 24.67], [-4.59, 1.82, 24.63], [-5.19, 0.84, 26.19], [-2.62, 4.72, 26.27], [-2.04, 1.03, 26.3], [-4.6, 4.57, 26.23], [-5.14, 3.63, 27.82], [-2.58, 1.95, 27.98], [-1.98, 3.93, 27.95], [-4.65, 1.67, 27.89], [-0.14, 0.71, 7.1], [-13.14, 4.9, 7.1], [-12.36, 0.98, 6.85], [-14.96, 4.63, 6.86], [-0.0, 3.69, 8.42], [-13.0, 1.91, 8.43], [-12.37, 3.76, 8.48], [-14.97, 1.84, 8.48], [-0.01, 0.92, 10.11], [-13.01, 4.68, 10.11], [-12.39, 0.95, 10.07], [-14.99, 4.65, 10.07], [-15.6, 3.73, 11.7], [-13.0, 1.87, 11.7], [-12.38, 3.73, 11.7], [-14.98, 1.87, 11.7], [-15.6, 0.93, 13.31], [-13.0, 4.66, 13.31], [-12.38, 0.93, 13.31], [-14.98, 4.66, 13.31], [-15.6, 3.73, 14.93], [-13.0, 1.87, 14.93], [-12.38, 3.73, 14.93], [-14.98, 1.87, 14.93], [-15.6, 0.93, 16.54], [-13.0, 4.66, 16.54], [-12.38, 0.93, 16.54], [-14.98, 4.66, 16.54], [-15.6, 3.73, 18.16], [-13.0, 1.87, 18.16], [-12.38, 3.73, 18.16], [-14.98, 1.87, 18.16], [-15.6, 0.93, 19.78], [-13.0, 4.66, 19.78], [-12.38, 0.93, 19.78], [-14.98, 4.66, 19.78], [-15.6, 3.73, 21.39], [-13.0, 1.87, 21.39], [-12.38, 3.73, 21.39], [-14.98, 1.87, 21.39], [-0.01, 0.92, 22.96], [-13.01, 4.65, 23.0], [-12.38, 0.92, 23.0], [-14.99, 4.66, 23.02], [-0.02, 3.7, 24.59], [-13.02, 1.83, 24.6], [-12.41, 3.7, 24.63], [-14.99, 1.85, 24.59], [-0.09, 0.89, 26.1], [-13.01, 4.6, 26.26], [-12.34, 0.86, 26.18], [-15.0, 4.66, 26.22], [-15.56, 3.87, 27.85], [-12.85, 1.62, 27.85], [-12.5, 3.61, 27.9], [-14.86, 1.8, 27.65], [-2.39, 3.72, 41.15], [-1.26, 1.01, 40.46], [-0.13, 3.83, 40.33], [-3.5, 0.89, 38.39], [-2.35, 3.73, 37.98], [-1.27, 0.93, 37.56], [-0.61, 2.37, 35.82], [-3.4, 0.97, 35.38], [-2.29, 3.78, 34.95], [-1.64, 5.14, 33.16], [-0.53, 2.3, 32.78], [-3.33, 0.99, 32.41], [-2.58, 2.23, 30.59], [-5.27, 1.01, 29.97], [-0.14, 1.8, 29.13], [-14.09, 2.32, 41.15], [-12.96, 5.21, 40.46], [-11.84, 2.43, 40.33], [-15.2, 5.09, 38.39], [-14.05, 2.33, 37.98], [-12.97, 5.13, 37.56], [-12.31, 0.97, 35.82], [-15.11, 5.17, 35.38], [-14.0, 2.38, 34.95], [-13.25, 3.76, 33.18], [-12.26, 0.98, 32.85], [-15.04, 5.04, 32.32], [-14.26, 0.87, 30.65], [-1.57, 4.93, 30.06], [-12.01, 0.77, 29.92], [-10.19, 0.92, 41.15], [-9.06, 3.81, 40.46], [-7.94, 1.03, 40.33], [-11.3, 3.69, 38.39], [-10.15, 0.93, 37.98], [-9.07, 3.73, 37.56], [-8.41, 5.16, 35.82], [-11.2, 3.77, 35.38], [-10.1, 0.98, 34.95], [-9.54, 2.39, 33.17], [-8.39, 5.13, 32.79], [-11.05, 3.91, 32.16], [-9.94, 4.9, 30.09], [-13.17, 3.64, 30.04], [-7.73, 4.81, 29.05], [-6.29, 5.12, 41.15], [-5.16, 2.41, 40.46], [-4.03, 5.23, 40.33], [-7.4, 2.29, 38.39], [-6.25, 5.13, 37.98], [-5.17, 2.33, 37.56], [-4.51, 3.77, 35.82], [-7.3, 2.37, 35.38], [-6.2, 5.17, 34.95], [-5.55, 0.99, 33.18], [-4.47, 3.77, 32.89], [-7.31, 2.28, 32.31], [-6.51, 3.81, 30.73], [-9.44, 2.11, 30.17], [-4.28, 3.9, 30.03]], "relaxed_positions_A": [[-10.54, 0.71, 7.1], [-7.94, 4.9, 7.1], [-7.16, 0.98, 6.85], [-9.76, 4.63, 6.86], [-10.4, 3.69, 8.42], [-7.8, 1.91, 8.43], [-7.17, 3.76, 8.48], [-9.77, 1.84, 8.48], [-10.41, 0.92, 10.11], [-7.81, 4.68, 10.11], [-7.19, 0.95, 10.07], [-9.79, 4.65, 10.07], [-10.4, 3.73, 11.7], [-7.8, 1.87, 11.7], [-7.18, 3.73, 11.7], [-9.78, 1.87, 11.7], [-10.4, 0.93, 13.31], [-7.8, 4.66, 13.31], [-7.18, 0.93, 13.31], [-9.78, 4.66, 13.31], [-10.4, 3.73, 14.93], [-7.8, 1.87, 14.93], [-7.18, 3.73, 14.93], [-9.78, 1.87, 14.93], [-10.4, 0.93, 16.54], [-7.8, 4.66, 16.54], [-7.18, 0.93, 16.54], [-9.78, 4.66, 16.54], [-10.4, 3.73, 18.16], [-7.8, 1.87, 18.16], [-7.18, 3.73, 18.16], [-9.78, 1.87, 18.16], [-10.4, 0.93, 19.78], [-7.8, 4.66, 19.78], [-7.18, 0.93, 19.78], [-9.78, 4.66, 19.78], [-10.4, 3.73, 21.39], [-7.8, 1.87, 21.39], [-7.18, 3.73, 21.39], [-9.78, 1.87, 21.39], [-10.41, 0.95, 23.02], [-7.83, 4.68, 22.96], [-7.17, 0.93, 22.99], [-9.8, 4.67, 23.02], [-10.44, 3.74, 24.63], [-7.83, 1.89, 24.56], [-7.18, 3.73, 24.56], [-9.79, 1.88, 24.65], [-10.35, 1.0, 26.33], [-7.89, 4.69, 26.07], [-7.17, 0.93, 26.14], [-9.84, 4.69, 26.28], [-10.49, 3.79, 27.9], [-7.66, 1.68, 27.84], [-7.22, 3.83, 27.74], [-9.62, 1.99, 27.9], [-5.34, 0.71, 7.1], [-2.74, 4.9, 7.1], [-1.96, 0.98, 6.85], [-4.56, 4.63, 6.86], [-5.2, 3.69, 8.42], [-2.6, 1.91, 8.43], [-1.97, 3.76, 8.48], [-4.57, 1.84, 8.48], [-5.21, 0.92, 10.11], [-2.61, 4.68, 10.11], [-1.98, 0.95, 10.07], [-4.58, 4.65, 10.07], [-5.2, 3.73, 11.7], [-2.6, 1.87, 11.7], [-1.97, 3.73, 11.7], [-4.57, 1.87, 11.7], [-5.2, 0.93, 13.31], [-2.6, 4.66, 13.31], [-1.97, 0.93, 13.31], [-4.57, 4.66, 13.31], [-5.2, 3.73, 14.93], [-2.6, 1.87, 14.93], [-1.97, 3.73, 14.93], [-4.57, 1.87, 14.93], [-5.2, 0.93, 16.54], [-2.6, 4.66, 16.54], [-1.97, 0.93, 16.54], [-4.57, 4.66, 16.54], [-5.2, 3.73, 18.16], [-2.6, 1.87, 18.16], [-1.97, 3.73, 18.16], [-4.57, 1.87, 18.16], [-5.2, 0.93, 19.78], [-2.6, 4.66, 19.78], [-1.97, 0.93, 19.78], [-4.57, 4.66, 19.78], [-5.2, 3.73, 21.39], [-2.6, 1.87, 21.39], [-1.97, 3.73, 21.39], [-4.57, 1.87, 21.39], [-5.2, 0.91, 22.98], [-2.59, 4.67, 23.01], [-1.99, 0.95, 23.03], [-4.57, 4.65, 23.01], [-5.21, 3.68, 24.59], [-2.62, 1.92, 24.63], [-1.99, 3.79, 24.67], [-4.58, 1.83, 24.61], [-5.19, 0.83, 26.18], [-2.61, 4.73, 26.3], [-2.05, 1.04, 26.31], [-4.59, 4.56, 26.24], [-5.14, 3.63, 27.85], [-2.59, 1.97, 27.99], [-1.94, 3.95, 27.95], [-4.65, 1.67, 27.86], [-0.14, 0.71, 7.1], [-13.14, 4.9, 7.1], [-12.36, 0.98, 6.85], [-14.96, 4.63, 6.86], [-0.0, 3.69, 8.42], [-13.0, 1.91, 8.43], [-12.37, 3.76, 8.48], [-14.97, 1.84, 8.48], [-0.01, 0.92, 10.11], [-13.01, 4.68, 10.11], [-12.39, 0.95, 10.07], [-14.99, 4.65, 10.07], [-15.6, 3.73, 11.7], [-13.0, 1.87, 11.7], [-12.38, 3.73, 11.7], [-14.98, 1.87, 11.7], [-15.6, 0.93, 13.31], [-13.0, 4.66, 13.31], [-12.38, 0.93, 13.31], [-14.98, 4.66, 13.31], [-15.6, 3.73, 14.93], [-13.0, 1.87, 14.93], [-12.38, 3.73, 14.93], [-14.98, 1.87, 14.93], [-15.6, 0.93, 16.54], [-13.0, 4.66, 16.54], [-12.38, 0.93, 16.54], [-14.98, 4.66, 16.54], [-15.6, 3.73, 18.16], [-13.0, 1.87, 18.16], [-12.38, 3.73, 18.16], [-14.98, 1.87, 18.16], [-15.6, 0.93, 19.78], [-13.0, 4.66, 19.78], [-12.38, 0.93, 19.78], [-14.98, 4.66, 19.78], [-15.6, 3.73, 21.39], [-13.0, 1.87, 21.39], [-12.38, 3.73, 21.39], [-14.98, 1.87, 21.39], [-0.01, 0.93, 22.98], [-13.01, 4.66, 23.0], [-12.38, 0.92, 23.0], [-14.99, 4.67, 23.01], [-0.02, 3.72, 24.61], [-13.02, 1.84, 24.61], [-12.41, 3.7, 24.62], [-14.99, 1.87, 24.59], [-0.09, 0.92, 26.13], [-12.99, 4.61, 26.25], [-12.32, 0.86, 26.16], [-14.98, 4.7, 26.21], [-15.52, 3.94, 27.87], [-12.87, 1.61, 27.83], [-12.48, 3.59, 27.85], [-14.89, 1.85, 27.67], [-2.48, 3.75, 41.19], [-1.35, 1.03, 40.5], [-0.22, 3.85, 40.38], [-3.59, 0.92, 38.43], [-2.44, 3.76, 38.02], [-1.36, 0.95, 37.6], [-0.7, 2.39, 35.86], [-3.49, 1.0, 35.42], [-2.38, 3.8, 34.99], [-1.64, 5.1, 33.17], [-0.55, 2.3, 32.83], [-3.31, 0.97, 32.41], [-2.52, 2.21, 30.57], [-5.23, 1.02, 29.96], [-0.11, 1.88, 29.19], [-14.18, 2.35, 41.19], [-13.05, 5.23, 40.5], [-11.93, 2.45, 40.38], [-15.29, 5.12, 38.43], [-14.14, 2.36, 38.02], [-13.06, 5.15, 37.6], [-12.4, 0.99, 35.86], [-15.2, 5.2, 35.42], [-14.09, 2.4, 34.99], [-13.28, 3.69, 33.17], [-12.26, 0.96, 32.87], [-15.0, 5.04, 32.34], [-14.27, 0.76, 30.6], [-1.53, 4.97, 30.1], [-11.99, 0.79, 29.91], [-10.28, 0.95, 41.19], [-9.15, 3.83, 40.5], [-8.03, 1.05, 40.38], [-11.39, 3.72, 38.43], [-10.24, 0.96, 38.02], [-9.16, 3.75, 37.6], [-8.5, 5.19, 35.86], [-11.3, 3.8, 35.42], [-10.19, 1.0, 34.99], [-9.53, 2.35, 33.19], [-8.4, 5.13, 32.84], [-11.04, 3.87, 32.23], [-10.01, 4.9, 30.12], [-13.06, 3.64, 30.03], [-7.76, 4.82, 29.06], [-6.38, 5.15, 41.19], [-5.25, 2.43, 40.5], [-4.13, 5.25, 40.38], [-7.49, 2.32, 38.43], [-6.34, 5.16, 38.02], [-5.26, 2.35, 37.6], [-4.6, 3.79, 35.86], [-7.39, 2.4, 35.42], [-6.29, 5.2, 34.99], [-5.56, 0.93, 33.18], [-4.5, 3.76, 32.93], [-7.3, 2.27, 32.36], [-6.53, 3.72, 30.69], [-9.36, 2.12, 30.18], [-4.25, 3.86, 30.07]], "largest_force_eV_per_A": 0.059}, "notes_on_the_results": {"warnings": ["The Fermi level has reached r²SCAN's own conduction band, whose carriers hold it back, so the barriers are less sure. The edges are read just behind the relaxed atoms.", "A negative barrier's size isn't reliable, since the edges were corrected after the charge had settled, and the k-mesh misses the band's extremum. It means that there is little or no barrier, and that the other is about the gap."]}, "run_times": ["structure search with the learned potential PET-MAD and D3 (228 atoms): 534 s on 16 vCPUs (AMD EPYC).", "r²SCAN+rVV10 potentials and edges of a bulk crystal in our DFT code (4 atoms): 4 s on 16 vCPUs (AMD EPYC).", "HSE06 band edges of a bulk crystal in our DFT code (4 atoms): 13 s on 16 vCPUs (Intel Xeon).", "r²SCAN+rVV10 relaxation of a slab in our DFT code, 3 runs (60 to 228 atoms): 97 to 942 s each on 16 vCPUs (Intel Xeon).", "r²SCAN+rVV10 single point of a slab in our DFT code (228 atoms): 438 s on 60 vCPUs (Intel Xeon).", "r²SCAN+rVV10 single point of a slab in our DFT code, 2 runs (60 to 168 atoms): 61 to 221 s each on 16 vCPUs (Intel Xeon)."]}